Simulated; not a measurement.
{"title": "Rh dissolved in NbO-type WN", "series": ["Guests in NbO-type WN, between the sites", "Guests in NbO-type WN, on the N site", "Guests in NbO-type WN, on the W site", "Rh in conducting nitrides, between the sites", "Rh in conducting nitrides, on a metal's site", "Rh in conducting nitrides, on a non-metal's site"], "method": "Plane-wave PAW DFT in our DFT code, in a neutral periodic cell of the ideal crystal, of fixed size, at 0 K, with no zero-point energy or spin–orbit coupling. The learned potentials PET-MAD-S 1.6 and PET-OMat-S 1.0 proposed starting structures, and give none of the values. r²SCAN relaxed them with quicker settings: a 2×2×2 k-mesh, a smearing of 0.2 eV, coarser grids, larger cores for a host's late metals, and plane waves that fade out around 390 eV. r²SCAN's energies are single points at those structures, on a 6×6×6 mesh (interpolated from a coarser one) with that cutoff at 510 eV and a search for lower electronic and magnetic states, and are extrapolated from a smearing of 0.1 eV to none. PBEsol, RPBE and optB86b-vdW gave single points on the coarse mesh, with spin only where r²SCAN has moments and with those structures stretched to each one's own lattice, and take r²SCAN's correction for the mesh.", "definitions": "A solution energy is that of putting one guest atom in the crystal, and is positive where that costs energy. The guest comes from face-centred cubic Rh. A removed host atom goes to a reservoir at either of two limits. Each is where the host meets that pure element (body-centred cubic W; N₂ gas) or, if that comes first, where the other element's vacancies cost nothing. Each method has its own limits, which are named as in r²SCAN. These are outer bounds, which ignore antisites, the host's other compounds and any that the guest would form. A relaxation volume is by how much the defect would swell a free crystal, from the cell's pressure. The strain energy is roughly what that swelling would take off the solution energy, and hasn't been taken off. A route's highest saddle includes the making of any vacancy, and so is its activation energy in equilibrium, along its easiest direction. Routes and sites that aren't listed aren't compared, and may be lower.", "known_errors": "These solution energies haven't been checked against measurements. Interstitials' barriers in compounds haven't been checked against measurements. In tests, a final mesh 1.6 times as dense moved 9 solution energies by 0.03 eV on average (0.9% of their size, and 0.06 eV at most). Cells of twice the size moved 15 solution energies by 0.05 eV on average (1.4% of their size, and 0.19 eV at most). VASP in our DFT code's place moved 9 solution energies by 0.01 eV on average (0.3% of their size, and 0.03 eV at most).", "host": {"name": "NbO-type WN", "structure": "NbO type, which is rock salt with ordered vacancies on a quarter of both sites", "space_group": "Pm-3m (221)", "r²SCAN lattice constants, Å": [4.101, 4.101, 4.101], "r²SCAN bulk modulus, GPa": 371, "supercell": "96 sites, at least 11.6 Å from their images", "formation energy, eV per atom": {"r²SCAN": -0.48, "PBEsol": -0.55, "RPBE": -0.24, "optB86b-vdW": -0.54}, "r²SCAN mean Bader charges, e": {"W": 1.51, "N": -1.51}, "r²SCAN chemical potentials, in eV from the pure elements'": {"W-rich": {"W": 0.0, "N": -0.96}, "N-rich": {"W": -0.96, "N": 0.0}}}, "sites": {"on the W site": {"solution energy, eV": {"against pure W": {"r²SCAN": 2.02, "PBEsol": 2.16, "RPBE": 2.04, "optB86b-vdW": 2.13}, "W-rich": {"r²SCAN": 2.02, "PBEsol": 2.16, "RPBE": 2.04, "optB86b-vdW": 2.13}, "N-rich": {"r²SCAN": 1.06, "PBEsol": 1.07, "RPBE": 1.56, "optB86b-vdW": 1.04}}, "agreement": "r²SCAN, PBEsol, RPBE and optB86b-vdW put its value against pure W from 2.02 to 2.16 eV, a spread of 7% of r²SCAN's value.", "in r²SCAN": {"guest's nearest atoms' distances, Å": {"N": [2.04, 2.06, 2.06, 2.09]}, "guest's Bader charge, e": 0.5, "guest's Bader volume, Å³": 13.2, "guest's moment, μB": 0.0, "relaxation volume, Å³": -0.9, "those distances in the perfect crystal, Å": {"N": [2.05, 2.05, 2.05, 2.05]}, "guest's distance from the site, Å": 0.03, "largest move of a host atom, Å": 0.07, "strain energy of the fixed cell, eV": 0.0, "atoms around the guest (x y z from it, Å)": "N 2.04 0.00 0.00; N -0.03 0.00 2.06; N -0.03 0.00 -2.06; N -2.09 0.00 0.00; W -2.11 -1.99 0.00; W -2.11 1.99 0.00; W 2.06 2.07 0.00; W 2.06 -2.07 0.00; W -0.03 -2.03 -2.09; W -0.03 2.03 -2.09; W -0.03 -2.04 2.09; W -0.03 2.04 2.09"}}, "on the N site": {"solution energy, eV": {"against pure N": {"r²SCAN": 3.75, "PBEsol": 3.82, "RPBE": 3.21, "optB86b-vdW": 3.8}, "W-rich": {"r²SCAN": 2.8, "PBEsol": 2.73, "RPBE": 2.73, "optB86b-vdW": 2.72}, "N-rich": {"r²SCAN": 3.75, "PBEsol": 3.82, "RPBE": 3.21, "optB86b-vdW": 3.8}}, "agreement": "r²SCAN, PBEsol, RPBE and optB86b-vdW put its value against pure N from 3.21 to 3.82 eV, a spread of 16% of r²SCAN's value.", "in r²SCAN": {"guest's nearest atoms' distances, Å": {"N": [2.34, 2.34, 2.34, 2.34, 3.01], "W": [2.51, 2.51, 2.51, 2.51, 3.03, 3.03, 3.03, 3.03]}, "guest's Bader charge, e": -0.44, "guest's Bader volume, Å³": 15.2, "guest's moment, μB": 0.0, "relaxation volume, Å³": 8.5, "those distances in the perfect crystal, Å": {"W": [2.05, 2.05, 2.05, 2.05]}, "guest's distance from the site, Å": 1.1, "largest move of a host atom, Å": 0.19, "strain energy of the fixed cell, eV": 0.08, "atoms around the guest (x y z from it, Å)": "N 0.00 2.12 -0.98; N 2.12 0.00 -0.98; N -2.12 0.00 -0.98; N 0.00 -2.12 -0.98; W 0.00 2.20 1.22; W -2.20 0.00 1.22; W 2.20 0.00 1.22; W 0.00 -2.20 1.22; N 0.00 0.00 -3.01; W 2.03 2.03 -0.93; W -2.03 2.03 -0.93; W 2.03 -2.04 -0.93; W -2.03 -2.04 -0.93"}}, "added, as an interstitial": {"solution energy, eV": {"r²SCAN": 2.38, "PBEsol": 2.38, "RPBE": 2.62, "optB86b-vdW": 2.42}, "agreement": "r²SCAN, PBEsol, RPBE and optB86b-vdW put it from 2.38 to 2.62 eV, a spread of 10% of r²SCAN's value.", "in r²SCAN": {"form": "The guest lies off the sites, 2.05 Å from the nearest.", "guest's nearest atoms' distances, Å": {"N": [2.07, 2.07, 2.07, 2.07, 2.07, 2.07]}, "guest's Bader charge, e": 0.91, "guest's Bader volume, Å³": 10.3, "guest's moment, μB": 0.0, "relaxation volume, Å³": 10.3, "atoms around the guest (x y z from it, Å)": "N 0.00 2.07 -0.01; N 2.07 0.00 0.01; N -2.07 0.00 0.01; N 0.00 -2.07 -0.01; N 0.00 0.00 -2.07; N 0.00 0.00 2.07; W 2.07 0.00 -2.11; W 0.00 -2.07 2.11; W 0.00 2.07 2.11; W -2.07 0.00 -2.11; W -2.11 2.11 0.00; W 2.11 2.12 0.00; W -2.12 -2.11 0.00; W 2.12 -2.12 0.00; W 2.15 0.00 2.12; W 0.00 2.15 -2.12; W 0.00 -2.15 -2.12; W -2.15 0.00 2.12", "strain energy of the fixed cell, eV": 0.11}}}, "compared": {"W-rich": {"lowest of these sites": {"r²SCAN": "W site", "PBEsol": "W site", "RPBE": "W site", "optB86b-vdW": "W site"}, "each route's highest saddle over the guest on its lowest site, eV": {"as an interstitial": {"r²SCAN": 5.28, "PBEsol": 5.05, "RPBE": 5.02, "optB86b-vdW": 4.96}}}, "N-rich": {"lowest of these sites": {"r²SCAN": "W site", "PBEsol": "W site", "RPBE": "W site", "optB86b-vdW": "W site"}, "each route's highest saddle over the guest on its lowest site, eV": {"as an interstitial": {"r²SCAN": 6.24, "PBEsol": 6.14, "RPBE": 5.5, "optB86b-vdW": 6.05}}}}, "run_times": ["r²SCAN relaxation of the perfect supercell, in our DFT code (96 atoms): 46 s on 16 vCPUs (AMD EPYC).", "r²SCAN single points at the full cutoff, on the fine mesh with a search for lower electronic states, and on the coarse mesh, in our DFT code (96 atoms): 579 s on 16 vCPUs (AMD EPYC).", "single points in PBEsol, RPBE, optB86b-vdW, in our DFT code (96 atoms): 85 s on 8 vCPUs (AMD EPYC).", "relaxations of a reference crystal or molecule in each functional, in our DFT code, 8 runs (1 to 6 atoms): 7 to 14 s each on 8 vCPUs (AMD EPYC).", "a search for single sites' forms with the learned potential PET-OMat-S 1.0, which only proposes structures, 2 runs (96 atoms): 71 to 97 s each on 4 vCPUs (AMD EPYC, Intel Xeon).", "r²SCAN relaxations of one site, in our DFT code, 2 runs (96 atoms): 150 to 198 s each on 8 vCPUs (AMD EPYC 9755).", "r²SCAN single points at the full cutoff, on the fine mesh with a search for lower electronic states, and on the coarse mesh, in our DFT code, 7 runs (96 to 97 atoms): 35 to 48 s each on one H100.", "single points in PBEsol, RPBE, optB86b-vdW, in our DFT code, 3 runs (96 to 97 atoms): 11 to 48 s each on one H100.", "a search for forms and paths with the learned potential PET-OMat-S 1.0, which only proposes structures, 2 runs (97 atoms): 1,589 to 1,862 s each on 8 vCPUs (AMD EPYC, Intel Xeon).", "a stretch of the search for the lowest path, which is many r²SCAN relaxations and elastic bands, in our DFT code, 3 runs (97 atoms): 381 to 525 s each on one H100.", "a search for forms and paths with the learned potential PET-MAD-S 1.6, which only proposes structures (97 atoms): 6,976 s on 8 vCPUs (AMD EPYC)."]}